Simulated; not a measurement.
{"formula": "LaPd2Al4Si", "space_group": "P4/nmm", "property": "plasma frequency and Fermi velocity", "method": {"name": "r²SCAN", "program": "The DFT code and BoltzTraP2 26.3.1", "known_error": "In our tests on 28 metals, its plasma frequencies missed the measured ones by 13% in the median and were mostly too high, most of all in the magnets Fe and FeSn, at 1.7 and 2.6 times the measured."}, "notes": ["BoltzTraP2 interpolated the bands from 1152 irreducible k-points. The sums over the Fermi surface are at 300 K, without spin–orbit coupling. The plasma frequency is Drude's, unscreened. All electrons are taken to have one mean free path λ, which isn't calculated. Correlations that make electrons heavier are left out."], "values": {"plasma_frequency_eV": 4.49, "rms_fermi_velocity_1e5_m_per_s": 6.25, "resistivity_times_mean_free_path_1e-16_ohm_m2": 16.1, "lowest_plasma_frequency_eV": 2.93, "highest_plasma_frequency_eV": 5.09, "resistivity_times_mean_free_path_along_best_axis_1e-16_ohm_m2": 12.7, "resistivity_times_mean_free_path_along_worst_axis_1e-16_ohm_m2": 34.4}, "structure": {"origin_choice": 2, "cell": {"a": 5.98, "c": 8.281}, "sites": [["La", "2a", 0.75, 0.25, 0], ["Pd", "2b", 0.75, 0.25, 0.5], ["Pd", "2c", 0.25, 0.25, 0.1461], ["Al", "8j", 0.0058, 0.0058, 0.3287], ["Si", "2c", 0.25, 0.25, 0.8532]], "relaxed_in": "r²SCAN", "starting_structure": "a guess, made by putting other elements into another crystal's structure, and relaxing or resizing it with learned potentials"}, "ground_state": {"method": "r²SCAN", "program": "dft", "energy_above_hull_meV_per_atom": 0, "magnetic_order": "none"}, "notes_on_the_results": {"notes": ["The plasma frequency is 5.09 eV in the ab plane and 2.93 along c, with a root mean square of 4.49. On their own k-mesh, these sums have 0.37 states per eV and atom at the Fermi level.", "The resistivity times λ is 12.7 × 10⁻¹⁶ Ω m² in the ab plane and 34.4 along c, with a harmonic mean of 16.1."]}, "run_times": {"this_property": ["r²SCAN single point with band energies, 10 runs (16 atoms, 150 k-points): from 10 s (bands at 39 k-points) to 27 s (bands at 576 k-points) on 16 vCPUs (AMD EPYC), summing to 3.5 min.", "BoltzTraP2, band interpolation and Boltzmann transport, 5 runs (16 atoms, 8 bands): from 4 s (39 irreducible k-points) to 12 s (1,152 irreducible k-points) on 4 vCPUs (Intel Xeon), summing to 33 s.", "Together these used 59 vCPU-minutes."]}}